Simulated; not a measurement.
{"property": "segregation of a dopant, solute or vacancy to a planar fault", "host": "AlN", "host_structure": "wurtzite", "fault": "I2 stacking fault on (0 0 0 1)", "guest": "C on a site of N, at a charge of −1", "series": ["Guests on sites of N at the I2 stacking fault on (0 0 0 1) in wurtzite AlN"], "definition": "A segregation energy is that of the cell with the guest at a site, less that with it at the reference, 12.2 Å from the fault's middle. A negative one means that the fault binds the guest. The cell has a uniform background of opposite charge, and no free carriers. The record is for this charge alone, which needn't be the stable one. The fault is polar: in r²SCAN an electron's potential energy steps by −0.576 eV across it, as the height rises towards the cation face. So a negative guest lies 0.576 eV higher anywhere below the fault, until free carriers screen the step. Its energies are shifted to count from the crystal on the other side, with the repeated cell's own field taken out. Every method takes r²SCAN's step, so they agree more than they otherwise would.", "method": "r²SCAN, with plane waves and PAW, in a fixed periodic cell of 240 sites, in which the faults lie 25 Å apart and the guest 10.8 Å from its images. The learned potential PET-MAD, which knows no charge, relaxed 24 starts, with the guest or its neighbours pushed off each site. r²SCAN relaxed every atom, from each ideal site, shaken and without symmetry. The plane waves faded out smoothly about a cutoff of 510 eV, with Gaussian smearing of 0.01 eV, and energies are taken to zero width. The k-mesh was 2×2×1, shifted off Γ. The DFT code's search for lower electronic states ran on each final structure, and included magnetic ones. HSE06 and PBEsol repeated the main sites as single points on r²SCAN's structures, at 480 and 480 eV. The structures were scaled by 1.002 for PBEsol, which brings the pure host to that functional's own volume. There is no spin–orbit coupling, and no vibration or temperature. Neighbours are listed out to 2.30 Å, or to 1.22 times the nearest one's distance if that is more.", "known_errors": "No segregation energy has been checked against a measurement. Wider or longer cells moved ten guests' energies by 0.003 eV (3%) on average, and at most by 0.019. A search with about three times the starts, and harder shakes, changed one of 32 cases drawn at random by over 0.01 eV: an interstitial H, by 0.08. None of those guests had a lone pair.", "segregation_energy_on_the_site_nearest_the_fault's_middle_eV": {"r2SCAN": 0.296, "HSE06": 0.296, "PBEsol": 0.294}, "agreement": "The methods agree on the sign. They span 0.002, or 1% of their mean size.", "lowest_site_near_the_fault": {"height_ang": 4.71, "segregation_energy_eV": {"r2SCAN": 0.003, "HSE06": 0.001, "PBEsol": 0.01}}, "sites": [{"height_ang": -0.31, "segregation_energy_eV": {"r2SCAN": 0.296, "HSE06": 0.296, "PBEsol": 0.294}, "r2SCAN": {"without_the_guest": {"stacking": "cubic", "neighbours_ang": "3 Al at 1.894, 1 Al at 1.909", "bader_charge_e": -2.49}, "neighbours_ang": "3 Al at 1.893, 1 Al at 1.907", "move_off_the_site_ang": 0.02, "bader_charge_e": -3.07, "gap_on_a_mesh_that_misses_the_band_edges_eV": 3.85}}, {"height_ang": 2.21, "segregation_energy_eV": {"r2SCAN": 0.017, "HSE06": 0.016, "PBEsol": 0.026}, "r2SCAN": {"without_the_guest": {"stacking": "cubic", "neighbours_ang": "3 Al at 1.894, 1 Al at 1.908", "bader_charge_e": -2.5}, "neighbours_ang": "3 Al at 1.893, 1 Al at 1.910", "move_off_the_site_ang": 0.03, "bader_charge_e": -3.08, "gap_on_a_mesh_that_misses_the_band_edges_eV": 4.04}}, {"height_ang": -2.81, "segregation_energy_eV": {"r2SCAN": 0.574}, "r2SCAN": {"without_the_guest": {"stacking": "hexagonal", "neighbours_ang": "3 Al at 1.890, 1 Al at 1.896", "bader_charge_e": -2.5}, "neighbours_ang": "3 Al at 1.888, 1 Al at 1.901", "move_off_the_site_ang": 0.02, "bader_charge_e": -3.08, "gap_on_a_mesh_that_misses_the_band_edges_eV": 3.6}}, {"height_ang": 4.71, "segregation_energy_eV": {"r2SCAN": 0.003, "HSE06": 0.001, "PBEsol": 0.01}, "r2SCAN": {"without_the_guest": {"stacking": "hexagonal", "neighbours_ang": "3 Al at 1.890, 1 Al at 1.896", "bader_charge_e": -2.5}, "neighbours_ang": "3 Al at 1.888, 1 Al at 1.904", "move_off_the_site_ang": 0.03, "bader_charge_e": -3.09, "gap_on_a_mesh_that_misses_the_band_edges_eV": 3.96}}, {"height_ang": -10.29, "segregation_energy_eV": {"r2SCAN": 0.576}, "r2SCAN": {"without_the_guest": {"stacking": "hexagonal", "neighbours_ang": "3 Al at 1.890, 1 Al at 1.896", "bader_charge_e": -2.5}, "neighbours_ang": "3 Al at 1.888, 1 Al at 1.903", "move_off_the_site_ang": 0.04, "bader_charge_e": -3.09, "gap_on_a_mesh_that_misses_the_band_edges_eV": 3.52}}, {"height_ang": 12.18, "role": "the reference", "stands_at_eV": 0.0, "r2SCAN": {"without_the_guest": {"stacking": "hexagonal", "neighbours_ang": "3 Al at 1.890, 1 Al at 1.896", "bader_charge_e": -2.5}, "neighbours_ang": "3 Al at 1.888, 1 Al at 1.903", "move_off_the_site_ang": 0.04, "bader_charge_e": -3.09, "gap_on_a_mesh_that_misses_the_band_edges_eV": 3.57}}], "clean_fault_r2SCAN": {"energy_mJ_per_m2": 210, "expansion_along_the_normal_ang": 0.069, "volume_for_each_site_ang3": 10.44}, "perfect_crystal_r2SCAN": {"space_group": "P6_3mc (186)", "unstrained_cell_to_which_the_indices_refer": {"a_ang": 3.107, "b_ang": 3.107, "c_ang": 4.979, "alpha": 90.0, "beta": 90.0, "gamma": 120.0}, "bulk_modulus_at_fixed_shape_and_sites_GPa": 211, "unstrained_gap_eV": 4.91}, "structures_r2SCAN": {"about": "The atoms are those nearest the guest, in Å from it, with z along the fault's normal.", "cell_ang": [[9.321, -5.382, 0.0], [0.0, 10.763, 0.0], [-1.554, -0.897, 24.964]], "at_a_height_of_-0.31_ang": ["C 0.000 0.000 0.000", "Al 1.555 0.898 0.600", "Al 0.000 -1.796 0.600", "Al -1.555 0.898 0.600", "Al 0.000 0.000 -1.907", "N -1.569 -0.906 -2.548", "N 1.569 -0.906 -2.548", "N 0.000 1.812 -2.548", "N 1.576 0.910 2.544", "N 0.000 -1.821 2.544", "N -1.577 0.910 2.544", "N 1.576 2.718 -0.006", "N 3.142 0.005 -0.006", "N -1.566 -2.724 -0.006", "N 1.566 -2.724 -0.006", "N -3.142 0.005 -0.006", "N -1.576 2.718 -0.006"], "at_the_reference": ["C 0.000 0.000 0.000", "Al -1.558 0.899 0.572", "Al 0.000 -1.799 0.572", "Al 1.558 0.899 0.572", "Al 0.000 0.000 -1.903", "Al 0.000 0.000 2.987", "N -1.583 0.914 2.495", "N 0.000 -1.828 2.495", "N 1.583 0.914 2.495", "N 1.567 0.905 -2.556", "N 0.000 -1.809 -2.556", "N -1.567 0.905 -2.556", "N 1.578 2.716 -0.027", "N 3.141 0.009 -0.027", "N -1.563 -2.725 -0.027", "N 1.563 -2.725 -0.027", "N -3.141 0.009 -0.027", "N -1.578 2.716 -0.027"]}, "run_times": ["r²SCAN relaxation of the perfect crystal, in the DFT code (4 atoms): 10 s on 8 vCPUs (AMD EPYC).", "r²SCAN relaxation of a fault, with single points of it and of the perfect crystal, in the DFT code, 2 runs (20 to 40 atoms): 39 to 118 s each on 16 vCPUs (AMD EPYC).", "a search of a guest's sites and forms on the learned potential PET-MAD (240 atoms): 193 s on 16 vCPUs (AMD EPYC).", "r²SCAN runs of the wide cell without a guest, in the DFT code, 2 runs (240 atoms): 23 to 79 s each on 16 vCPUs (AMD EPYC, Intel Xeon).", "r²SCAN relaxation and single point of a guest at one site, in the DFT code, 6 runs (240 atoms): 163 to 835 s each on 16 vCPUs (AMD EPYC, Intel Xeon).", "HSE06 single points on r²SCAN's structures, in the DFT code (240 atoms): 62 s on one H100.", "PBEsol search for the perfect crystal's volume, in the DFT code (4 atoms): 4 s on 8 vCPUs (AMD EPYC).", "PBEsol single points on r²SCAN's structures, in the DFT code, 4 runs (240 atoms): 63 to 116 s each on 16 vCPUs (AMD EPYC, Intel Xeon, Intel Xeon 6975P-C)."]}